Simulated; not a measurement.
{"formula": "FrRbAu4P2", "space_group": "I-4m2", "property": "Bader charges", "method": {"name": "r²SCAN+rVV10, with Bader's analysis of the density", "program": "our DFT code", "known_error": "In our tests on over 100 crystals, our DFT code's and VASP's mean charges of an element differed by 0.01 e in the median, and by about 0.3 e at most, in perchlorates, where our DFT code's match a calculation with all the electrons."}, "notes": ["Sites are numbered by element in the order of the structure's list, and are given only where an element's atoms differ by 0.05 e or more.", "A Bader charge is not an oxidation state: in a salt it's usually smaller, and in an alloy it also counts how the atoms share the space.", "Our own script averages the atoms' charges, and gives any maximum of the density on a bond between two like atoms of a non-metal or metalloid to those atoms.", "The values leave out spin–orbit coupling.", "The remaining notes are on the crystal's structure and ground state.", "Nearly all the compounds of Fr from which the hull is built are copies of like elements' compounds, so a missing competing phase is likelier than usual.", "The gap in r²SCAN+rVV10 is typically 20 to 30% too narrow, by our tests.", "With spin–orbit coupling a gap in r²SCAN+rVV10 is usually too narrow, so it needn't be nearer the real one than the gap without."], "values": {"mean_charges_e": {"Fr": 0.81, "Rb": 0.84, "Au": -0.34, "P": -0.16}, "charges_of_unlike_sites_e": {"P1": -0.18, "P2": -0.13}, "mean_basin_volumes_Å3": {"Fr": 45.8, "Rb": 32.8, "Au": 32.9, "P": 22.7}}, "structure": {"cell": {"a": 6.025, "c": 14.221}, "sites": [["Fr", "2a", 0, 0, 0], ["Rb", "2c", 0, 0.5, 0.25], ["Au", "8i", 0.2478, 0, 0.3737], ["P", "2b", 0, 0, 0.5], ["P", "2d", 0, 0.5, 0.75]], "relaxed_in": "r²SCAN+rVV10", "starting_structure": "a guess, made by putting other elements into another crystal's structure, with its cell estimated from like compounds, by learned potentials and a fit to DFT's volumes"}, "ground_state": {"method": "r²SCAN+rVV10", "program": "our DFT code", "energy_above_hull_meV_per_atom": 16, "magnetic_order": "none"}, "run_times": {"this_property": ["Our DFT code, r²SCAN+rVV10 single point with Bader charges (8 atoms, 147 k-points): 60 s on 4 vCPUs (Intel Xeon)."]}}